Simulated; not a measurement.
{"formula": "LiThPt", "space_group": "P4/nmm", "property": "orbital make-up of the electronic states", "method": {"name": "r²SCAN, with Löwdin's projections of the states", "program": "our DFT code", "known_error": "In our tests on 61 crystals, our DFT code and VASP agreed within 0.05 eV on a centre and 1 point on a share nine times in ten, but another choice of orbitals often changes a share by 10 to 60% of itself, and typically moves a centre by 0.1 eV, or by 0.3 for an early metal's d and 0.7 for a metal's p."}, "notes": ["Our DFT code projects the states on free atoms' orbitals, made orthogonal by Löwdin's method, and our own script averages over energy, so counts and shares are approximate.", "A shell's centre is the mean energy of the middle 80% of its filled states, over all its element's atoms, and its marks are the means around their 10% and 90% points. Its count includes its share of the bonds, so a formally empty shell has one too.", "Energies are from the Fermi level, and states are counted down to −12 eV, or −17 for Th 6d. A shell may have gaps between its marks, so its centre is a mean and needn't be a level. Weight in a distant band can pull a mark far out, and the centre too.", "Densities of states are of both spins, and are converged to about 5%, except beside narrow peaks and in dips. Those at the Fermi level are averaged over about 0.1 eV, so beside a steep edge they take in its tail.", "The rest of the states lies in shells that aren't named, such as most elements' outer s, or in no orbital, as between the atoms. Most metals' empty p shells aren't projected on, so their neighbours' counts and shares take in part of that weight.", "The d shell of Th is wide enough to take in part of the neighbours' states, so its weight in the filled states and at the Fermi level can be too high.", "The f shell of Th is empty in the free atom, so its count is mixed in from other states, and its weight in the filled states and at the Fermi level depends much on the projection.", "These states are calculated without spin–orbit coupling, which would split Pt 5d, Th 5f and Th 6d."], "caution": "The crystal's structure or ground state is in some doubt; see the notes after the results.", "structure": {"origin_choice": 2, "cell": {"a": 4.052, "c": 8.018}, "sites": [["Li", "2a", 0.75, 0.25, 0], ["Th", "2c", 0.25, 0.25, 0.3272], ["Pt", "2c", 0.25, 0.25, 0.7208]], "relaxed_in": "r²SCAN", "starting_structure": "a guess, made by putting other elements into another crystal's structure, and relaxing or resizing it with learned potentials"}, "values": {"filled_shells": {"Th 6d": {"electrons_per_atom": 2.9, "centre_eV": -2.82, "lower_mark_eV": -5.1, "upper_mark_eV": -0.5}, "Th 5f": {"electrons_per_atom": 0.6, "centre_eV": -2.47, "lower_mark_eV": -4.5, "upper_mark_eV": -0.3}, "Pt 5d": {"electrons_per_atom": 8.8, "centre_eV": -4.15, "lower_mark_eV": -4.9, "upper_mark_eV": -3.6}}, "states_at_the_fermi_level_per_eV_per_atom": 0.39, "mean_states_per_eV_per_atom_in_ranges_from_the_fermi_level": {"−1.5 to 0 eV": 0.45, "−0.3 to 0 eV": 0.41, "0 to 0.3 eV": 0.34, "0 to 1.5 eV": 0.84}, "shares_at_the_fermi_level_percent": {"Th 6d": 44, "Th 5f": 19, "Pt 5d": 5, "the rest": 32}, "states_at_the_fermi_level_per_eV_per_atom_of_its_element": {"Th 6d": 0.51, "Th 5f": 0.23, "Pt 5d": 0.054}}, "ground_state": {"method": "r²SCAN", "program": "our DFT code", "energy_above_hull_meV_per_atom": 0, "magnetic_order": "none"}, "notes_on_the_results": {"notes": ["Within 1.5 eV of the Fermi level the density of states, per eV and atom and averaged over about 0.1 eV, is highest (1.62) at +1.45 eV. Within 1.5 eV of the Fermi level it is lowest (0.30) at +0.25 eV.", "The remaining notes are on the crystal's structure and ground state.", "Learned potentials relaxed some other structures of this formula and put them higher, and DFT didn't calculate them, so one may still be lower."]}, "run_times": {"this_property": ["Our DFT code, r²SCAN single point with density of states (6 atoms, 405 k-points, 2,048-point k-mesh for the density of states): 21 s on 4 vCPUs (Intel Xeon)."]}}